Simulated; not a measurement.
{"formula": "NaCeIrH6", "space_group": "F-43m", "property": "orbital make-up of the electronic states", "method": {"name": "r²SCAN, with Löwdin's projections of the states", "program": "our DFT code", "known_error": "In our tests on 61 crystals, our DFT code and VASP agreed within 0.05 eV on a centre and 1 point on a share nine times in ten, but another choice of orbitals often changes a share by 10 to 60% of itself, and typically moves a centre by 0.1 eV, or by 0.3 for an early metal's d and 0.7 for a metal's p."}, "notes": ["Our DFT code projects the states on free atoms' orbitals, made orthogonal by Löwdin's method, and our own script averages over energy, so counts and shares are approximate.", "A shell's centre is the mean energy of the middle 80% of its filled states, over all its element's atoms, and its marks are the means around their 10% and 90% points. Its count includes its share of the bonds, so a formally empty shell has one too.", "Energies are from the Fermi level, and states are counted down to −12 eV, or −17 for Ce 5d. A shell may have gaps between its marks, so its centre is a mean and needn't be a level. Weight in a distant band can pull a mark far out, and the centre too.", "Densities of states are of both spins, and are converged to about 5%, except beside narrow peaks and in dips. Those at the Fermi level are averaged over about 0.1 eV, so beside a steep edge they take in its tail.", "The rest of the states lies in shells that aren't named, such as most elements' outer s, or in no orbital, as between the atoms. Most metals' empty p shells aren't projected on, so their neighbours' counts and shares take in part of that weight.", "The d shell of Ce is wide enough to take in part of the neighbours' states, so its weight in the filled states and at the Fermi level can be too high.", "These states are calculated without spin–orbit coupling, which would split Ce 4f and Ir 5d.", "The remaining notes are on the crystal's structure and ground state.", "r²SCAN leaves the 4f electron of trivalent Ce at the Fermi level, which can make an insulator a metal. A partly filled 4f shell has several states in r²SCAN, and a calculation can end in one that is up to 0.1 eV per atom above the lowest.", "r²SCAN can give a metal moments that are too large, or that the real one lacks, and can choose the wrong order."], "values": {"filled_shells": {"Ce 5d": {"electrons_per_atom": 1.8, "centre_eV": -5.15, "lower_mark_eV": -8.4, "upper_mark_eV": -0.6}, "Ce 4f": {"electrons_per_atom": 1.4, "centre_eV": -0.58, "lower_mark_eV": -2.2, "upper_mark_eV": -0.1}, "Ir 5d": {"electrons_per_atom": 8.0, "centre_eV": -5.1, "lower_mark_eV": -8.0, "upper_mark_eV": -4.0}, "H 1s": {"electrons_per_atom": 1.2, "centre_eV": -6.3, "lower_mark_eV": -8.9, "upper_mark_eV": -4.8}}, "states_at_the_fermi_level_per_eV_per_atom": 0.37, "mean_states_per_eV_per_atom_in_ranges_from_the_fermi_level": {"−1.5 to 0 eV": 0.15, "−0.3 to 0 eV": 0.25, "0 to 0.3 eV": 0.49, "0 to 1.5 eV": 0.89}, "shares_at_the_fermi_level_percent": {"Ce 4f": 68, "Ce 5d": 14, "Ir 5d": 9, "H 1s": 5, "the rest": 4}, "states_at_the_fermi_level_per_eV_per_atom_of_its_element": {"Ce 5d": 0.45, "Ce 4f": 2.25, "Ir 5d": 0.31, "H 1s": 0.03}}, "structure": {"cell": {"a": 7.329}, "sites": [["Na", "4a", 0, 0, 0], ["Ce", "4b", 0.5, 0.5, 0.5], ["Ir", "4c", 0.25, 0.25, 0.25], ["H", "24g", 0.0182, 0.25, 0.25]], "relaxed_in": "r²SCAN", "starting_structure": "a guess, made by putting other elements into another crystal's structure, and relaxing or resizing it with learned potentials"}, "ground_state": {"method": "r²SCAN", "program": "our DFT code", "energy_above_hull_meV_per_atom": 2, "magnetic_order": "antiferromagnetic"}, "notes_on_the_results": {"notes": ["Within 1.5 eV of the Fermi level the density of states, per eV and atom and averaged over about 0.1 eV, is highest (2.42) at +1.45 eV. Unaveraged, it is under 0.002, as in a gap or a very light band, from about −4.08 to −0.83 eV."]}, "run_times": {"this_property": ["Our DFT code, r²SCAN single point with density of states (18 atoms, 8×8×8 k-mesh, 15×15×15 k-mesh for the density of states, spin-polarised): 2.6 min on 16 vCPUs (Intel Xeon)."]}}